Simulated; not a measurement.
{"formula": "Fr2Tl3Pb", "space_group": "C2/c", "property": "Bader charges", "method": {"name": "r²SCAN, with Bader's analysis of the density", "program": "our DFT code", "known_error": "In our tests on over 100 crystals, our DFT code's and VASP's mean charges of an element differed by 0.01 e in the median, and by about 0.3 e at most, in perchlorates, where our DFT code's match a calculation with all the electrons."}, "notes": ["A Bader charge is not an oxidation state: in a salt it's usually smaller, and in an alloy it also counts how the atoms share the space.", "Our own script averages the atoms' charges, and gives any maximum of the density on a bond between two like atoms of a non-metal or metalloid to those atoms.", "Electrons between the atoms, as in an electride, count as an atom's unless the density has a maximum there.", "The values leave out spin–orbit coupling.", "The remaining notes are on the crystal's structure and ground state.", "Nearly all the compounds of Fr from which the hull is built are copies of like elements' compounds, so a missing competing phase is likelier than usual."], "caution": "The crystal's structure or ground state is in some doubt; see the notes after the results.", "values": {"mean_charges_e": {"Fr": 0.67, "Tl": -0.31, "Pb": -0.42}, "mean_basin_volumes_Å3": {"Fr": 50.4, "Tl": 43.1, "Pb": 44.7}}, "structure": {"cell": {"a": 15.686, "b": 8.487, "c": 8.589, "beta": 105.86}, "sites": [["Fr", "8f", 0.1599, 0.0015, 0.0803], ["Tl", "4e", 0, 0.3019, 0.25], ["Tl", "8f", 0.1161, 0.4996, 0.5579], ["Pb", "4e", 0, 0.6891, 0.25]], "relaxed_in": "r²SCAN", "starting_structure": "a guess, made by putting other elements into another crystal's structure, with its cell estimated from like compounds, by learned potentials and a fit to DFT's volumes"}, "ground_state": {"method": "r²SCAN", "program": "our DFT code", "energy_above_hull_meV_per_atom": 27, "magnetic_order": "none"}, "notes_on_the_results": {"notes": ["The remaining notes are on the crystal's structure and ground state.", "Spin–orbit coupling takes the ground state's density of states at the Fermi level from 0.39 to 0.58 per eV per atom. So large a change may come from a sharp peak, and is then unreliable."]}, "run_times": {"this_property": ["Our DFT code, r²SCAN single point with Bader charges (12 atoms, 180 k-points): 39 s on 16 vCPUs (Intel Xeon)."]}}